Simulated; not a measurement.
{"material": "P6/mmm ZrB₂(11-20) on Pca2₁ HfO₂(100)", "family": "metals on semiconductors and insulators", "design": {"substrate": "HfO2 Pca2_1", "film": "ZrB2", "fit": 1}, "method": "One abrupt interface between two stoichiometric slabs in vacuum, at 0 K, with the film strained to the substrate. Indices are on the axes of each space group's standard setting. Each crystal was relaxed beforehand in r²SCAN+rVV10 in VASP. The learned potential PET-MAD ranked its faces and endings, and with D3 chose the arrangement, and but for magnetic metals and some other magnets set the film's thinning and inner displacements and each slab's far face, which DFT holds as they are. r²SCAN+rVV10 in our DFT code (PAW, 480 eV, dipole correction) relaxed up to 6 Å on each side of the interface, and the same atoms of each slab alone, for up to three pairs of endings. The values are those of the pair with the highest work of separation less the cost of its two cuts, which is the potential's less what the bare slabs gain in DFT. Band edges are those of the unstrained bulk crystals in HSE06, plus any spin–orbit shift from r²SCAN in VASP, lined up by the atoms' potentials in each slab's middle, and followed to the interface along any field there.", "check_against_measurements": {"summary": "The barriers were compared with published measurements on 249 pairs, whatever face was measured and with a pair's two barriers related by its measured gap, and were 0.45 eV off for electrons and 0.53 for holes (root mean square), with the largest misses on wide gaps. Their differences between two substrates under one metal beat predicting none, though for electrons only narrowly without the gaps of over 5 eV, but those between two metals on one substrate didn't: they were 0.44 eV off against 0.38, though 70% of those measured at 0.2 eV or more had the right sign. The works were compared with those of 62 pairs, mostly from liquid drops on ceramics or glass and then raised by 28% (the median by which the solid metals' calculated surface energies exceed their liquids' measured surface tensions), and were 0.76 J/m² too high on average, most of all on nitrides, SiC and diamond, and their differences were worse than predicting none (1.04 against 0.54 J/m²). The dipole is unchecked. Where two metals' barriers were calculated to differ by 0.65 eV or more, the measured difference was typically a third of that, so a ranking of metals is the calculation's, and may not hold in real contacts. The 25 electron barriers that were calculated at 0.6 eV or less, with 1.5 eV or more for holes, were 0.5 eV too low on average. About a fifth of the library was added after this comparison: most of its magnets, ordered alloys and semimetals, every crystal of over 24 atoms, and those with Pr, Nd or a noble gas. Eleven electron barriers with those metals, seven of them Cr's, were then 0.77 eV off, or 0.43 without Cr on BN, which was 2.2 eV too low. Three more were stopped unfinished.", "properties": {"electron barrier": {"bar": "missed, with an error in a change of substrate of 0.63 eV, against a bar of 0.40 and 1.31 for predicting no change", "least_change_taken_as_resolved": "0.65 eV"}, "hole barrier": {"bar": "missed, with an error in a change of substrate of 0.80 eV, against a bar of 0.40 and 1.71 for predicting no change", "least_change_taken_as_resolved": "0.8 eV"}}, "failed": {"a barrier's change between two metals on one substrate": "an error of 0.44 eV, against a bar of 0.40 and 0.38 for predicting no change", "work of separation": "an error in a change of 1.04 J/m², against a bar of 0.45 and 0.54 for predicting no change"}}, "known_limit": "Against measurements of liquid metals on crystals with a gap, this method's works of separation did worse than predicting no change. They are those of ideal, clean faces, and can be many times the measured ones, above all on diamond, SiC and nitrides.", "warnings": ["Nothing tests how far the two crystals would react in time, or whether this interface could be grown. Other faces, endings or oxygen contents can give very different values."], "caution": "Some of these results are doubtful; see the notes after them.", "substrate": {"formula": "HfO2", "space_group": "Pca2_1", "lattice_lengths_A": [5.223, 5.015, 5.037], "face": "(100)", "cells_in_the_ending": 1, "outer_planes_before_relaxing": "O, O at 0.5 Å, Hf at 1.1 Å, Hf at 1.4 Å (the cut goes through a plane of O₂, and leaves it partly filled, with O)", "on_the_relaxed_bare_face": "each element's outermost atom lies at a depth of 0.0 Å for O and 0.9 Å for Hf", "hse06_gap_eV": 6.04, "r2scan_rvv10_gap_without_spin_orbit_coupling_eV": 4.95, "spin_orbit_coupling_included": true, "bare_ionisation_energy_eV": 8.8, "bare_electron_affinity_eV": 2.76}, "film": {"formula": "ZrB2", "space_group": "P6/mmm", "lattice_lengths_A": [3.165, 3.165, 3.547], "face": "(11-20)", "cells_in_the_ending": 1, "outer_planes_before_relaxing": "ZrB₂, ZrB₂ at 1.6 Å", "on_the_relaxed_bare_face": "each element's outermost atom lies at a depth of 0.0 Å for Zr and 0.2 Å for B", "note": "The lattice lengths are the unstrained crystal's, and the bare levels the strained film's.", "bare_work_function_eV": 4.03}, "fit": "4 cells of ZrB₂(11-20) on 3 of HfO₂(100), with [0001] along [011], in 75.8 Å² and 222 atoms; the film is strained by +0.2% and −2.8% in the plane and +0.1% along its normal", "values": {"electron_barrier_eV": 2.1, "hole_barrier_eV": 3.94, "work_of_separation_J_per_m2": 2.31, "shortest_distance_across_A": 2.03, "interface_dipole_eV": -0.84}, "standard_errors": {}, "definitions": {"electron_barrier_eV": "The substrate's conduction edge less the Fermi level.", "hole_barrier_eV": "The Fermi level less the substrate's valence edge.", "work_of_separation_J_per_m2": "The energy to part the interface into two relaxed slabs, with the film still strained.", "shortest_distance_across_A": "The shortest distance between an atom of the substrate and one of the film.", "interface_dipole_eV": "How far joining raises the film's levels against the substrate's, from where a common vacuum level puts them."}, "search": ["the learned potential PET-MAD, with D3's dispersion, relaxed 32 placings, and has a work of separation of 2.21 J/m² for this one", "HfO₂ ends, before relaxing and in one cell of its face, in O, O at 0.5 Å, Hf at 1.1 Å, Hf at 1.4 Å (the cut goes through a plane of O₂, and leaves it partly filled, with O)", "ZrB₂ ends, before relaxing and in one cell of its face, in ZrB₂, ZrB₂ at 1.6 Å"], "other_endings": [], "bonding": "shortest distance across 2.03 Å (Zr–O, the film's atom first); contacts within 1.17 times their covalent radii and 0.7 Å of both atoms' shortest: Zr–O 7.9 per nm² at 2.03–2.28 Å, B–Hf 2.6 per nm² at 2.63–2.66 Å", "structure": {"cell_A": [[5.015, 5.037, 0.0], [-10.029, 5.037, 0.0], [0.0, 0.0, 44.8]], "symbols": "O O Hf Hf O O O O Hf Hf O O O O Hf Hf O O O O Hf Hf O O O O Hf Hf O O O O Hf Hf O O O O Hf Hf O O O O Hf Hf O O O O Hf Hf O O O O Hf Hf O O O O Hf Hf O O O O Hf Hf O O O O Hf Hf O O O O Hf Hf O O O O Hf Hf O O O O Hf Hf O O O O Hf Hf O O O O Hf Hf O O O O Hf Hf O O O O Hf Hf O O O O Hf Hf O O Zr B B Zr B B Zr B B Zr B B Zr B B Zr B B Zr B B Zr B B Zr B B Zr B B Zr B B Zr B B Zr B B Zr B B Zr B B Zr B B Zr B B Zr B B Zr B B Zr B B Zr B B Zr B B Zr B B Zr B B Zr B B Zr B B Zr B B Zr B B Zr B B Zr B B Zr B B Zr B B", "substrate_atoms": 126, "positions_from_the_learned_potential_A": [[-5.0, 3.82, 6.94], [-2.55, 6.16, 7.13], [-3.81, 7.57, 7.88], [-1.22, 4.99, 8.06], [-2.29, 8.47, 8.75], [-4.93, 6.32, 8.99], [-4.91, 8.83, 9.53], [-2.28, 5.88, 9.87], [-1.2, 7.55, 10.47], [-3.84, 5.01, 10.79], [-2.84, 8.31, 11.36], [-0.18, 6.3, 11.79], [-5.21, 3.77, 12.09], [-2.87, 5.73, 12.58], [-3.85, 7.56, 13.1], [-1.17, 5.04, 13.44], [-2.15, 8.25, 13.96], [-4.81, 6.3, 14.49], [-4.81, 8.82, 14.65], [-2.15, 5.73, 15.19], [-1.17, 7.56, 15.71], [-3.85, 5.04, 16.05], [-2.87, 8.25, 16.57], [-0.2, 6.3, 17.11], [-5.22, 3.78, 17.26], [-2.87, 5.73, 17.8], [-3.85, 7.56, 18.32], [-1.17, 5.04, 18.66], [-2.15, 8.25, 19.18], [-4.83, 6.3, 19.69], [-4.84, 8.82, 20.02], [-2.17, 5.79, 20.45], [-1.18, 7.54, 20.94], [-3.83, 5.06, 21.29], [-2.76, 8.38, 21.9], [-0.05, 6.44, 22.26], [-5.07, 3.89, 22.8], [-2.74, 5.88, 23.17], [-3.75, 7.58, 23.6], [-1.21, 5.05, 24.13], [-2.37, 8.66, 24.58], [-5.17, 6.63, 24.7], [-5.0, 8.85, 6.94], [-7.57, 6.16, 7.13], [1.2, 2.53, 7.88], [-6.24, 4.99, 8.06], [2.72, 3.43, 8.75], [0.08, 1.29, 8.99], [0.11, 3.79, 9.53], [-7.29, 5.88, 9.87], [-6.21, 7.55, 10.47], [-8.85, 5.01, 10.79], [2.18, 3.27, 11.36], [-5.2, 6.3, 11.79], [-5.21, 8.81, 12.09], [-7.88, 5.73, 12.58], [1.17, 2.52, 13.1], [-6.18, 5.04, 13.44], [2.87, 3.21, 13.96], [0.2, 1.26, 14.49], [0.2, 3.78, 14.65], [-7.16, 5.73, 15.19], [-6.18, 7.56, 15.71], [-8.86, 5.04, 16.05], [2.15, 3.21, 16.57], [-5.22, 6.3, 17.11], [-5.22, 8.82, 17.26], [-7.88, 5.73, 17.8], [1.17, 2.52, 18.32], [-6.18, 5.04, 18.66], [2.87, 3.21, 19.18], [0.19, 1.25, 19.68], [0.19, 3.78, 20.0], [-7.2, 5.78, 20.44], [-6.24, 7.54, 20.92], [-8.88, 5.08, 21.29], [2.27, 3.37, 21.94], [-5.1, 6.4, 22.24], [-5.09, 9.0, 22.92], [-7.78, 5.94, 23.1], [1.16, 2.55, 23.6], [-6.19, 5.13, 23.89], [2.13, 3.95, 24.69], [-0.28, 1.69, 24.74], [0.01, 3.82, 6.94], [2.46, 6.16, 7.13], [-3.81, 2.53, 7.88], [3.79, 4.99, 8.06], [-2.29, 3.43, 8.75], [0.08, 6.32, 8.99], [-4.91, 3.79, 9.53], [2.74, 5.88, 9.87], [-1.2, 2.52, 10.47], [1.18, 5.01, 10.79], [-2.84, 3.27, 11.36], [-0.18, 1.26, 11.79], [-0.19, 3.77, 12.09], [2.15, 5.73, 12.58], [-3.85, 2.52, 13.1], [3.85, 5.04, 13.44], [-2.15, 3.21, 13.96], [0.2, 6.3, 14.49], [-4.81, 3.78, 14.65], [2.87, 5.73, 15.19], [-1.17, 2.52, 15.71], [1.17, 5.04, 16.05], [-2.87, 3.21, 16.57], [-0.2, 1.26, 17.11], [-0.2, 3.78, 17.26], [2.15, 5.73, 17.8], [-3.85, 2.52, 18.32], [3.85, 5.04, 18.66], [-2.15, 3.21, 19.18], [0.18, 6.3, 19.7], [-4.83, 3.79, 19.99], [2.83, 5.78, 20.4], [-1.21, 2.5, 20.95], [1.17, 5.08, 21.31], [-2.78, 3.36, 21.88], [0.0, 1.43, 22.18], [-0.15, 3.94, 22.77], [2.44, 5.98, 22.96], [-3.73, 2.48, 23.61], [3.75, 5.06, 24.16], [-2.25, 3.39, 24.63], [0.4, 6.1, 24.77], [-3.12, 4.44, 37.86], [-5.66, 4.47, 37.71], [-3.09, 1.88, 37.71], [-1.24, 2.55, 36.22], [-3.75, 2.55, 36.23], [-5.0, 3.8, 36.23], [-3.12, 4.44, 34.65], [-5.63, 4.44, 34.63], [-3.12, 1.92, 34.63], [-1.24, 2.55, 33.06], [-3.75, 2.55, 33.06], [-5.0, 3.81, 33.06], [-3.12, 4.44, 31.48], [-5.63, 4.44, 31.48], [-3.12, 1.92, 31.48], [-1.24, 2.55, 29.89], [-3.75, 2.55, 29.91], [-5.0, 3.8, 29.91], [-3.11, 4.44, 28.33], [-5.64, 4.44, 28.32], [-3.11, 1.9, 28.29], [-5.01, 6.34, 26.71], [-3.8, 2.61, 26.93], [-4.96, 3.8, 26.81], [0.64, 0.66, 37.86], [3.12, 5.73, 37.71], [-4.34, 8.18, 37.71], [-7.51, 3.81, 36.22], [-5.01, 8.85, 36.23], [3.78, 5.06, 36.23], [0.64, 0.66, 34.65], [3.15, 5.7, 34.63], [-4.37, 8.22, 34.63], [-7.51, 3.81, 33.06], [-5.0, 8.85, 33.06], [3.78, 5.07, 33.06], [0.64, 0.66, 31.49], [3.14, 5.7, 31.48], [-4.37, 8.22, 31.48], [-7.51, 3.81, 29.91], [-5.0, 8.85, 29.91], [3.77, 5.07, 29.91], [0.63, 0.66, 28.34], [3.14, 5.71, 28.28], [-4.37, 8.22, 28.31], [-1.25, 2.56, 26.48], [-5.02, 8.91, 26.82], [3.79, 5.04, 26.82], [-0.62, 6.96, 37.86], [-3.15, 6.99, 37.71], [-0.58, 4.4, 37.71], [1.27, 5.07, 36.22], [-1.25, 5.07, 36.23], [-2.49, 6.32, 36.23], [-0.61, 6.96, 34.65], [-3.12, 6.96, 34.63], [-0.61, 4.44, 34.63], [1.27, 5.07, 33.06], [-1.24, 5.07, 33.06], [-2.49, 6.33, 33.06], [-0.61, 6.95, 31.48], [-3.12, 6.96, 31.48], [-0.61, 4.44, 31.47], [1.27, 5.07, 29.89], [-1.24, 5.07, 29.9], [-2.49, 6.33, 29.91], [-0.62, 6.95, 28.32], [-3.12, 6.96, 28.31], [-0.6, 4.43, 28.28], [-7.5, 3.8, 26.65], [-1.28, 5.08, 26.82], [-2.47, 6.28, 26.81], [3.15, 3.18, 37.86], [0.61, 3.21, 37.71], [-6.85, 5.66, 37.71], [-5.0, 6.33, 36.22], [-7.52, 6.33, 36.23], [1.27, 2.54, 36.23], [3.15, 3.18, 34.65], [0.64, 3.18, 34.63], [-6.88, 5.7, 34.63], [-5.0, 6.33, 33.06], [-7.51, 6.33, 33.06], [1.27, 2.55, 33.06], [3.15, 3.18, 31.48], [0.64, 3.18, 31.48], [-6.88, 5.7, 31.48], [-5.0, 6.33, 29.91], [-7.51, 6.33, 29.92], [1.26, 2.55, 29.91], [3.15, 3.18, 28.33], [0.62, 3.19, 28.29], [-6.88, 5.68, 28.33], [1.27, 5.05, 26.49], [-7.55, 6.34, 26.84], [1.32, 2.48, 26.94]], "relaxed_positions_A": [[-5.0, 3.82, 6.94], [-2.55, 6.16, 7.13], [-3.81, 7.57, 7.88], [-1.22, 4.99, 8.06], [-2.29, 8.47, 8.75], [-4.93, 6.32, 8.99], [-4.91, 8.83, 9.53], [-2.28, 5.88, 9.87], [-1.2, 7.55, 10.47], [-3.84, 5.01, 10.79], [-2.84, 8.31, 11.36], [-0.18, 6.3, 11.79], [-5.21, 3.77, 12.09], [-2.87, 5.73, 12.58], [-3.85, 7.56, 13.1], [-1.17, 5.04, 13.44], [-2.15, 8.25, 13.96], [-4.81, 6.3, 14.49], [-4.81, 8.82, 14.65], [-2.15, 5.73, 15.19], [-1.17, 7.56, 15.71], [-3.85, 5.04, 16.05], [-2.87, 8.25, 16.57], [-0.2, 6.3, 17.11], [-5.22, 3.78, 17.26], [-2.87, 5.73, 17.8], [-3.85, 7.56, 18.32], [-1.17, 5.04, 18.66], [-2.15, 8.25, 19.18], [-4.82, 6.29, 19.66], [-4.84, 8.81, 19.99], [-2.16, 5.79, 20.43], [-1.15, 7.54, 20.96], [-3.8, 5.04, 21.29], [-2.75, 8.36, 21.89], [-0.06, 6.39, 22.25], [-5.06, 3.84, 22.75], [-2.77, 5.87, 23.12], [-3.77, 7.55, 23.63], [-1.22, 5.05, 24.09], [-2.32, 8.61, 24.51], [-5.24, 6.61, 24.63], [-5.0, 8.85, 6.94], [-7.57, 6.16, 7.13], [1.2, 2.53, 7.88], [-6.24, 4.99, 8.06], [2.72, 3.43, 8.75], [0.08, 1.29, 8.99], [0.11, 3.79, 9.53], [-7.29, 5.88, 9.87], [-6.21, 7.55, 10.47], [-8.85, 5.01, 10.79], [2.18, 3.27, 11.36], [-5.2, 6.3, 11.79], [-5.21, 8.81, 12.09], [-7.88, 5.73, 12.58], [1.17, 2.52, 13.1], [-6.18, 5.04, 13.44], [2.87, 3.21, 13.96], [0.2, 1.26, 14.49], [0.2, 3.78, 14.65], [-7.16, 5.73, 15.19], [-6.18, 7.56, 15.71], [-8.86, 5.04, 16.05], [2.15, 3.21, 16.57], [-5.22, 6.3, 17.11], [-5.22, 8.82, 17.26], [-7.88, 5.73, 17.8], [1.17, 2.52, 18.32], [-6.18, 5.04, 18.66], [2.87, 3.21, 19.18], [0.2, 1.24, 19.64], [0.19, 3.78, 19.98], [-7.19, 5.78, 20.42], [-6.22, 7.54, 20.94], [-8.85, 5.05, 21.3], [2.27, 3.34, 21.92], [-5.11, 6.35, 22.2], [-5.1, 8.94, 22.85], [-7.79, 5.92, 23.07], [1.15, 2.51, 23.62], [-6.2, 5.09, 23.82], [2.13, 3.93, 24.64], [-0.31, 1.65, 24.69], [0.01, 3.82, 6.94], [2.46, 6.16, 7.13], [-3.81, 2.53, 7.88], [3.79, 4.99, 8.06], [-2.29, 3.43, 8.75], [0.08, 6.32, 8.99], [-4.91, 3.79, 9.53], [2.74, 5.88, 9.87], [-1.2, 2.52, 10.47], [1.18, 5.01, 10.79], [-2.84, 3.27, 11.36], [-0.18, 1.26, 11.79], [-0.19, 3.77, 12.09], [2.15, 5.73, 12.58], [-3.85, 2.52, 13.1], [3.85, 5.04, 13.44], [-2.15, 3.21, 13.96], [0.2, 6.3, 14.49], [-4.81, 3.78, 14.65], [2.87, 5.73, 15.19], [-1.17, 2.52, 15.71], [1.17, 5.04, 16.05], [-2.87, 3.21, 16.57], [-0.2, 1.26, 17.11], [-0.2, 3.78, 17.26], [2.15, 5.73, 17.8], [-3.85, 2.52, 18.32], [3.85, 5.04, 18.66], [-2.15, 3.21, 19.18], [0.19, 6.3, 19.67], [-4.82, 3.79, 19.97], [2.84, 5.77, 20.38], [-1.19, 2.49, 20.97], [1.19, 5.05, 21.33], [-2.78, 3.34, 21.86], [0.0, 1.39, 22.16], [-0.15, 3.9, 22.75], [2.45, 5.96, 22.95], [-3.72, 2.45, 23.63], [3.76, 5.0, 24.14], [-2.23, 3.38, 24.58], [0.38, 6.07, 24.73], [-3.14, 4.41, 37.82], [-5.68, 4.45, 37.67], [-3.11, 1.86, 37.67], [-1.26, 2.53, 36.19], [-3.77, 2.53, 36.2], [-5.01, 3.78, 36.2], [-3.14, 4.41, 34.61], [-5.65, 4.41, 34.59], [-3.14, 1.9, 34.59], [-1.26, 2.53, 33.02], [-3.77, 2.53, 33.02], [-5.02, 3.78, 33.02], [-3.14, 4.41, 31.45], [-5.64, 4.41, 31.43], [-3.14, 1.89, 31.43], [-1.26, 2.53, 29.85], [-3.76, 2.52, 29.85], [-5.02, 3.78, 29.85], [-3.13, 4.42, 28.27], [-5.65, 4.41, 28.24], [-3.13, 1.88, 28.23], [-5.02, 6.33, 26.63], [-3.81, 2.59, 26.84], [-4.96, 3.78, 26.73], [0.62, 0.64, 37.82], [3.1, 5.71, 37.67], [-4.36, 8.16, 37.67], [-7.53, 3.78, 36.19], [-5.02, 8.83, 36.2], [3.76, 5.04, 36.2], [0.62, 0.64, 34.61], [3.13, 5.67, 34.59], [-4.39, 8.19, 34.59], [-7.52, 3.78, 33.02], [-5.02, 8.82, 33.02], [3.76, 5.04, 33.02], [0.62, 0.64, 31.45], [3.13, 5.68, 31.43], [-4.39, 8.19, 31.43], [-7.53, 3.78, 29.86], [-5.02, 8.82, 29.85], [3.75, 5.05, 29.84], [0.61, 0.63, 28.27], [3.12, 5.68, 28.23], [-4.38, 8.19, 28.23], [-1.27, 2.53, 26.43], [-5.03, 8.9, 26.71], [3.76, 5.02, 26.76], [-0.63, 6.93, 37.82], [-3.17, 6.97, 37.67], [-0.6, 4.38, 37.67], [1.25, 5.04, 36.19], [-1.26, 5.05, 36.2], [-2.51, 6.3, 36.2], [-0.63, 6.93, 34.61], [-3.14, 6.93, 34.59], [-0.63, 4.41, 34.59], [1.25, 5.04, 33.02], [-1.26, 5.05, 33.02], [-2.51, 6.3, 33.02], [-0.63, 6.93, 31.44], [-3.13, 6.93, 31.43], [-0.63, 4.41, 31.43], [1.25, 5.04, 29.85], [-1.25, 5.04, 29.84], [-2.51, 6.31, 29.85], [-0.64, 6.93, 28.26], [-3.14, 6.94, 28.24], [-0.62, 4.41, 28.23], [-7.52, 3.76, 26.57], [-1.29, 5.05, 26.75], [-2.49, 6.24, 26.72], [3.13, 3.15, 37.82], [0.59, 3.19, 37.67], [-6.87, 5.64, 37.67], [-5.02, 6.3, 36.19], [-7.53, 6.31, 36.2], [1.26, 2.52, 36.2], [3.13, 3.16, 34.61], [0.62, 3.16, 34.59], [-6.9, 5.67, 34.59], [-5.02, 6.3, 33.02], [-7.53, 6.3, 33.02], [1.25, 2.52, 33.02], [3.13, 3.16, 31.45], [0.62, 3.16, 31.43], [-6.9, 5.67, 31.43], [-5.01, 6.31, 29.87], [-7.52, 6.3, 29.85], [1.25, 2.52, 29.85], [3.14, 3.16, 28.27], [0.61, 3.17, 28.23], [-6.89, 5.66, 28.25], [1.26, 5.02, 26.44], [-7.58, 6.31, 26.77], [1.3, 2.45, 26.85]], "largest_force_eV_per_A": 0.077}, "notes_on_the_results": {"warnings": ["HfO₂'s bare levels, and so the dipole, are those of its partly filled plane, and may be far from a real surface's. So may the line-up, where the crystals hardly bond."]}, "run_times": ["structure search with the learned potential PET-MAD and D3 (222 atoms): 379 s on 16 vCPUs (AMD EPYC).", "r²SCAN+rVV10 potentials and edges of a bulk crystal in our DFT code (12 atoms): 10 s on 16 vCPUs (Intel Xeon).", "HSE06 band edges of a bulk crystal in our DFT code (12 atoms): 11 s on 16 vCPUs (AMD EPYC).", "r²SCAN+rVV10 relaxation of a slab in our DFT code, 3 runs (96 to 222 atoms): 93 to 1,748 s each on 16 vCPUs (Intel Xeon).", "r²SCAN+rVV10 single point of a slab in our DFT code (222 atoms): 354 s on 60 vCPUs (AMD EPYC).", "r²SCAN+rVV10 single point of a slab in our DFT code, 2 runs (96 to 126 atoms): 170 to 506 s each on 16 vCPUs (AMD EPYC, Intel Xeon)."]}